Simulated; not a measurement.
{"formula": "Gd4Zr3O12", "space_group": "P-1", "property": "a calculation that gave no result", "of": {"calculation": "a core-hole calculation", "settings": {"element": "Gd", "functional": "hse06"}}, "method": {"name": "a core-hole calculation in HSE06, for the crystal as relaxed in r²SCAN", "program": "dft"}, "notes": ["The remaining notes are on the crystal's structure and ground state.", "The gap in r²SCAN is typically 20 to 30% too narrow, by our tests.", "r²SCAN can choose the wrong magnetic order, or give one to a crystal that really has none."], "caution": "The crystal's structure or ground state is in some doubt; see the notes after the results.", "structure": {"cell": {"a": 6.37, "b": 6.435, "c": 6.637, "alpha": 99.89, "beta": 98.14, "gamma": 99.84}, "sites": [["Gd", "2i", 0.3005, 0.1345, 0.6091], ["Gd", "2i", 0.3849, 0.6997, 0.8665], ["Zr", "1a", 0, 0, 0], ["Zr", "2i", 0.1525, 0.601, 0.3321], ["O", "2i", 0.0153, 0.6805, 0.8766], ["O", "2i", 0.0785, 0.9069, 0.2991], ["O", "2i", 0.1688, 0.4316, 0.5743], ["O", "2i", 0.312, 0.0637, 0.9406], ["O", "2i", 0.4077, 0.8094, 0.5629], ["O", "2i", 0.4126, 0.5841, 0.1814]], "relaxed_in": "r²SCAN", "starting_structure": "a guess, made by putting other elements into another crystal's structure, and relaxing or resizing it with learned potentials"}, "ground_state": {"method": "r²SCAN", "program": "dft", "energy_above_hull_meV_per_atom": 0, "magnetic_order": "antiferromagnetic", "kind_of_order_is_decided_in_this_method": false}, "notes_on_the_results": {"notes": ["The supercell needed more memory than a run is given here.", "The remaining notes are on the crystal's structure and ground state.", "Learned potentials relaxed some other structures of this formula and put them higher, and DFT didn't calculate them, so one may still be lower.", "The magnetic order is undecided, since the lowest states are too close to rank with confidence."]}, "run_times": {"this_calculation": ["HSE06 single point (38 atoms, 12 k-points, spin-polarised): 82 s on 16 vCPUs (AMD EPYC).", "PBEsol DFPT permittivity and Born charges with their ground state (38 atoms, 24 k-points, further k-points of its own for the field's response, spin-polarised): 2.9 min on 16 vCPUs (AMD EPYC).", "pydefect, image-charge correction: 2 s on 4 vCPUs (AMD EPYC).", "HSE06 ΔSCF core-level binding energy from a ground state and a core-hole run, out of memory (152 atoms, 4 k-points, spin-polarised): 86 s on 16 vCPUs (AMD EPYC).", "Together these used 91 vCPU-minutes."]}}